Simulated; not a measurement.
{"series": "Adsorption of compounds of Ta on Ir(111), with a quarter layer of O in fcc hollows (2×2)", "what_changes": "the ligands", "about": "These values are gathered from the members' own records, and the series may have further members that aren't given here. A pair of members is compared in the methods that have both. The methods disagree on it if two put it in opposite orders, each by more than any stated margin, and it's otherwise too close to tell if one is within that margin. Signs are counted likewise. A percentage is null where the mean size is within the margin. Agreement between methods doesn't show that they're right.", "quantities": [{"quantity": "adsorption energy, in eV", "methods_and_checks": ["Plane-wave PAW DFT, with one adsorbate in a periodic slab's cell. A learned potential proposed the poses, r²SCAN+rVV10 relaxed the best, and the other functionals took its lowest structure, which they relaxed again on metals and left as it was elsewhere, so another form may be lower in them. Each value is for the lowest structure found in which the adsorbate stays whole, counted from the clean slab and the free adsorbate, and is negative for binding. A member that reacted in every start, or in effect in its lowest structure, is missing. Reactions weren't searched for and no barrier was calculated, so a member with no remark on a lower product may be only metastable too. Members can also differ in their cell, as each one's coverage shows, and unlike surfaces in their slab's thickness and in how fully they're ended."], "members": [{"member": "TaF5", "note": "1.0 per nm²; Ta bonded to the surface's O at 1.88 Å, with 2 Ir–O bonds of the slab opened; counted from the monomer, though its vapour can be largely dimers; its class is unchecked against measurements", "r²SCAN+rVV10": -1.53, "rev-vdW-DF2": -1.09, "vdW-DF2": -0.95}, {"member": "TaCl5", "note": "1.0 per nm²; Ta bonded to the surface's O at 1.81 Å, with 2 Ir–O bonds of the slab opened; the search also met a lower product of a reaction, at -3.54 eV in r²SCAN+rVV10; its class is unchecked against measurements", "r²SCAN+rVV10": -2.85, "rev-vdW-DF2": -2.48, "vdW-DF2": -1.92}, {"member": "Ta(NMe2)5", "note": "1.0 per nm²; H bonded to the surface's Ir at 1.85 Å; the search also met a lower product of a reaction, at -2.95 eV in r²SCAN+rVV10; its class is unchecked against measurements", "r²SCAN+rVV10": -2.19, "rev-vdW-DF2": -1.77, "vdW-DF2": -1.34}], "agreement": {"margin": 0.05, "all methods": {"on_each_member's_sign": {"agree": 3, "disagree": 0}, "on_each_pair's_order": {"agree": 3, "disagree": 0}}, "rev-vdW-DF2 against r²SCAN+rVV10": {"on_each_member's_sign": {"agree": 3, "disagree": 0}, "on_each_pair's_order": {"agree": 3, "disagree": 0}, "mean_difference": 0.41, "mean_absolute_difference_as_percent_of_the_mean_size": 18.7, "mean_absolute_difference_in_changes_between_members_as_percent_of_their_mean_size": 5.3}, "vdW-DF2 against r²SCAN+rVV10": {"on_each_member's_sign": {"agree": 3, "disagree": 0}, "on_each_pair's_order": {"agree": 3, "disagree": 0}, "mean_difference": 0.787, "mean_absolute_difference_as_percent_of_the_mean_size": 35.9, "mean_absolute_difference_in_changes_between_members_as_percent_of_their_mean_size": 26.5}}}]}